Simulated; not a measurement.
{"formula": "SrGe5", "space_group": "Imma", "property": "orbital make-up of the electronic states", "method": {"name": "r²SCAN, with Löwdin's projections of the states", "program": "our DFT code", "known_error": "In our tests on 61 crystals, our DFT code and VASP agreed within 0.05 eV on a centre and 1 point on a share nine times in ten, but another choice of orbitals often changes a share by 10 to 60% of itself, and typically moves a centre by 0.1 eV, or by 0.3 for an early metal's d and 0.7 for a metal's p."}, "notes": ["Our DFT code projects the states on free atoms' orbitals, made orthogonal by Löwdin's method, and our own script averages over energy, so counts and shares are approximate.", "A shell's centre is the mean energy of the middle 80% of its filled states, over all its element's atoms, and its marks are the means around their 10% and 90% points. Its count includes its share of the bonds, so a formally empty shell has one too.", "Energies are from the Fermi level, and states are counted down to −17 eV. A shell may have gaps between its marks, so its centre is a mean and needn't be a level. Weight in a distant band can pull a mark far out, and the centre too.", "Densities of states are of both spins, and are converged to about 5%, except beside narrow peaks and in dips. Those at the Fermi level are averaged over about 0.1 eV, so beside a steep edge they take in its tail.", "The rest of the states lies in shells that aren't named, such as most elements' outer s, or in no orbital, as between the atoms. Most metals' empty p shells aren't projected on, so their neighbours' counts and shares take in part of that weight.", "The empty d shell of Sr is projected on for the shares, and not for the counts.", "The d shell of Sr is wide enough to take in part of the neighbours' states, so its weight at the Fermi level can be too high."], "structure": {"cell": {"a": 4.892, "b": 8.39, "c": 13.078}, "sites": [["Sr", "4e", 0, 0.25, 0.0376], ["Ge", "4e", 0, 0.25, 0.2907], ["Ge", "8h", 0, 0.0219, 0.6178], ["Ge", "8h", 0, 0.0971, 0.8129]], "relaxed_in": "r²SCAN", "starting_structure": "a guess, made by putting other elements into another crystal's structure, and relaxing or resizing it with learned potentials"}, "values": {"filled_shells": {"Ge 4s": {"electrons_per_atom": 1.5, "centre_eV": -8.32, "lower_mark_eV": -12.0, "upper_mark_eV": -2.8}, "Ge 4p": {"electrons_per_atom": 2.7, "centre_eV": -3.63, "lower_mark_eV": -9.2, "upper_mark_eV": -1.0}}, "states_at_the_fermi_level_per_eV_per_atom": 0.24, "mean_states_per_eV_per_atom_in_ranges_from_the_fermi_level": {"−1.5 to 0 eV": 0.33, "−0.3 to 0 eV": 0.26, "0 to 0.3 eV": 0.24, "0 to 1.5 eV": 0.37}, "shares_at_the_fermi_level_percent": {"Ge 4p": 64, "Ge 4s": 20, "Sr 4d": 12, "the rest": 4}, "states_at_the_fermi_level_per_eV_per_atom_of_its_element": {"Sr 4d": 0.18, "Ge 4s": 0.058, "Ge 4p": 0.19}}, "ground_state": {"method": "r²SCAN", "program": "our DFT code", "energy_above_hull_meV_per_atom": 163, "magnetic_order": "none"}, "notes_on_the_results": {"notes": ["Within 1.5 eV of the Fermi level the density of states, per eV and atom and averaged over about 0.1 eV, is highest (0.63) at +1.40 eV. Within 1.5 eV of the Fermi level it is lowest (0.22) at −0.40 eV."]}, "run_times": {"this_property": ["Our DFT code, r²SCAN single point with density of states, 2 runs (12 atoms, 9×9×9 k-mesh, 16×16×16 k-mesh for the density of states): 3.1 min each on 16 vCPUs (Intel Xeon).", "Of these, the runs added for the analysis of the shells (methods run: r²SCAN) used 50 vCPU-minutes.", "Of these, the runs added for the analysis of the Fermi level (methods run: r²SCAN) used 50 vCPU-minutes.", "A calculation may also rest on runs that weren't added for it."]}}